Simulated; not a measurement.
{"formula": "Ti2V2In", "space_group": "I4/mmm", "property": "altermagnetism and spin splitting", "method": {"name": "r²SCAN", "program": "dft", "known_error": "Its classing of a given order agreed with a second analysis for all 137 antiferromagnets in our tests, so it is as sure as the calculated order and structure."}, "notes": ["In the calculated order, spins are opposed in all of the V–V pairs at 2.66 Å and in none at 3.24 Å. The real crystal's pattern can be another.", "The remaining notes are on the crystal's structure and ground state.", "r²SCAN can give a metal moments that are too large, or that the real one lacks, and can choose the wrong order.", "r²SCAN's large moments on V made several metals' volumes over 5% too large in our tests."], "structure": {"cell": {"a": 3.242, "c": 15.95}, "sites": [["Ti", "4e", 0, 0, 0.3841], ["V", "4e", 0, 0, 0.208], ["In", "2a", 0, 0, 0]], "relaxed_in": "r²SCAN", "starting_structure": "a guess, made by putting other elements into another crystal's structure, and relaxing or resizing it with learned potentials"}, "values": {"is_altermagnet": false, "largest_spin_moment_within_a_sphere_μB": 1.55}, "ground_state": {"method": "r²SCAN", "program": "dft", "energy_above_hull_meV_per_atom": 17, "magnetic_order": "antiferromagnetic"}, "notes_on_the_results": {"notes": ["It isn't an altermagnet, since a translation takes one spin's atoms to the other's, which makes the two spins' bands the same at every k-point. None of the orders that were searched is one."]}}